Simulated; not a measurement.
{"formula": "Mg2Se3O8", "space_group": "C2/c", "property": "effective masses", "method": {"name": "r²SCAN without spin–orbit coupling or phonons, as the bare bands' conductivity masses, averaged over each edge's carriers at 300 K", "program": "The DFT code and BoltzTraP2 26.3.1", "known_error": "We have no test on bands as narrow as its holes', whose masses depend strongly on the functional, and whose real carriers often hop as small polarons, while in our tests the electrons' masses of 12 semiconductors were 8% off HSE06's."}, "notes": ["A carrier's mass is the harmonic mean over directions.", "The distance to the next band is the least at one k-point, among the states within 0.1 eV of the edge.", "Coordinates of k are in the reciprocal axes of the conventional cell.", "The remaining notes are on the crystal's structure and ground state.", "The gap in r²SCAN is typically 20 to 30% too narrow, by our tests."], "caution": "The crystal's structure or ground state is in some doubt; see the notes after the results.", "structure": {"cell": {"a": 12.593, "b": 5.251, "c": 11.558, "beta": 100.65}, "sites": [["Mg", "8f", 0.2355, 0.1637, 0.3567], ["Se", "4e", 0, 0.8831, 0.25], ["Se", "8f", 0.1463, 0.1405, 0.0682], ["O", "8f", 0.0773, 0.0771, 0.344], ["O", "8f", 0.1129, 0.1378, 0.637], ["O", "8f", 0.2035, 0.3171, 0.1875], ["O", "8f", 0.2421, 0.4929, 0.4664]], "relaxed_in": "r²SCAN", "starting_structure": "a guess, made by putting other elements into another crystal's structure, and relaxing or resizing it with learned potentials"}, "values": {"electron_mass_mₑ": 1.4, "electron_masses_by_direction_mₑ": {"at 2° from [10−1]": 0.56, "along b": 3.4, "at 3° from [101]": 15}, "electron_density_of_states_mass_mₑ": 4.6, "effective_density_of_conduction_states_at_300_K_per_cm3": 2.5e+20, "conduction_bottom_at": "near k = (0, 0.4, 0)", "distance_to_the_next_conduction_band_eV": 0.4, "hole_mass_mₑ": 5.6, "hole_masses_by_direction_mₑ": {"at 4° from [10−1]": 3.0, "along b": 7.7, "along [101]": 14}, "hole_density_of_states_mass_mₑ": 9.2, "effective_density_of_valence_states_at_300_K_per_cm3": 7e+20, "valence_top_at": "zone-boundary point k = (0.5, 0.5, −0.5)", "distance_to_the_next_valence_band_eV": 0.0}, "ground_state": {"method": "r²SCAN", "program": "dft", "energy_above_hull_meV_per_atom": 21, "magnetic_order": "none"}, "notes_on_the_results": {"notes": ["The remaining notes are on the crystal's structure and ground state.", "Learned potentials relaxed some other structures of this formula and put them higher, and DFT didn't calculate them, so one may still be lower."]}, "run_times": {"this_property": ["r²SCAN single point with band energies, 6 runs (26 atoms, 24 k-points): from 16 s (bands at 50 k-points) to 62 s (bands at 320 k-points) on 16 vCPUs (AMD EPYC), summing to 4.0 min.", "r²SCAN single point with band energies (26 atoms, 24 k-points, bands at 1 k-point): 20 s on 4 vCPUs (AMD EPYC).", "BoltzTraP2, band interpolation and Boltzmann transport (26 atoms, 8 bands, 627 irreducible k-points): 26 s on 4 vCPUs (AMD EPYC).", "Together these used 67 vCPU-minutes."]}}